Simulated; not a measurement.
{"material": "R-3m KErS₂(0001) on Fm-3m BaS(100)", "family": "junctions of semiconductors and insulators", "design": {"substrate": "BaS", "film": "KErS2", "fit": 1}, "method": "One abrupt interface between two stoichiometric slabs in vacuum, at 0 K, with the film strained to the substrate. Indices are on the axes of each space group's standard setting. Each crystal was relaxed beforehand in r²SCAN+rVV10 in VASP. The learned potential PET-MAD ranked its faces and endings, and with D3 chose the arrangement, and but for magnetic metals and some other magnets set the film's thinning and inner displacements and each slab's far face, which DFT holds as they are. r²SCAN+rVV10 in our DFT code (PAW, 480 eV, dipole correction) relaxed up to 6 Å on each side of the interface, and the same atoms of each slab alone, for up to three pairs of endings. The values are those of the pair with the highest work of separation less the cost of its two cuts, which is the potential's less what the bare slabs gain in DFT. Band edges are those of the unstrained bulk crystals in HSE06, plus any spin–orbit shift from r²SCAN in VASP, lined up by the atoms' potentials in each slab's middle, and followed to the interface along any field there.", "check_against_measurements": {"summary": "The valence offsets were compared with published measurements on 103 pairs, whatever face was measured, and the conduction offsets on 40, many of them derived from measured gaps. They were 0.91 and 0.93 eV off (root mean square). Half of the valence offsets were within 0.38 eV, but 19 missed by over 1 eV, and the worst by 3.9 eV. Sorted afterwards, those with a face that is said to be made neutral by a partly filled plane, or with a warning of a field, did no better than predicting no change, and those with a gap of over 6 eV were about 1.2 eV off. The work and the dipole are unchecked. About a fifth of the library was added after this comparison: most of its magnets, ordered alloys and semimetals, every crystal of over 24 atoms, and those with Pr, Nd or a noble gas.", "properties": {"valence offset": {"bar": "missed, with a mean error in a change of 0.92 eV, against a bar of 0.35 and 1.76 for predicting no change", "least_change_taken_as_resolved": "0.95 eV"}, "conduction offset": {"bar": "missed, with a mean error in a change of 0.70 eV, against a bar of 0.35 and 1.42 for predicting no change", "least_change_taken_as_resolved": "0.95 eV"}}}, "known_limit": "Where our DFT code holds a lanthanide's 4f shell in the core, it uses pslibrary's PAW files with an added f projector. That projector was set by agreement with VASP, so a repeat in VASP isn't wholly independent. Our DFT code often warns that a k-mesh, which is shifted off Γ, lacks the crystal's symmetry. For 107 bulk crystals with that warning, the HSE06 gaps were within 0.1 eV of VASP's. Its effect on the slabs is untested.", "warnings": ["The 4f electrons of Er are held in the core, as for a trivalent atom, by pslibrary's PAW files with an added f projector that was set by agreement with VASP.", "Nothing tests how far the two crystals would react in time, or whether this interface could be grown. Other faces, endings or oxygen contents can give very different values."], "caution": "Some of these results are doubtful; see the notes after them.", "substrate": {"formula": "BaS", "space_group": "Fm-3m", "lattice_lengths_A": [6.388, 6.388, 6.388], "face": "(100)", "cells_in_the_ending": 1, "outer_planes_before_relaxing": "BaS, BaS at 3.2 Å", "on_the_relaxed_bare_face": "each element's outermost atom lies at a depth of 0.0 Å for Ba and 0.0 Å for S", "hse06_gap_eV": 3.07, "r2scan_rvv10_gap_without_spin_orbit_coupling_eV": 2.5, "spin_orbit_coupling_included": true, "bare_ionisation_energy_eV": 4.93, "bare_electron_affinity_eV": 1.87}, "film": {"formula": "KErS2", "space_group": "R-3m", "lattice_lengths_A": [3.98, 3.98, 21.797], "face": "(0001)", "cells_in_the_ending": 2, "outer_planes_before_relaxing": "K, S₂ at 2.2 Å", "on_the_relaxed_bare_face": "each element's outermost atom lies at a depth of 0.0 Å for K, 1.8 Å for S and 3.3 Å for Er", "note": "The lattice lengths are the unstrained crystal's, and the bare levels the strained film's.", "hse06_gap_eV": 3.2, "r2scan_rvv10_gap_without_spin_orbit_coupling_eV": 2.67, "spin_orbit_coupling_included": true, "bare_ionisation_energy_eV": 2.2, "bare_electron_affinity_eV": -0.99}, "fit": "12 cells of KErS₂(0001) on 8 of BaS(100), with [5-1-40] along [01-3], in 163.2 Å² and 240 atoms; the film is strained by +4.3% and −5.0% in the plane and +0.5% along its normal", "values": {"valence_offset_eV": 2.26, "conduction_offset_eV": 2.39, "work_of_separation_J_per_m2": 0.2, "shortest_distance_across_A": 3.09, "interface_dipole_eV": -0.47, "alignment": "staggered (type II), with the lower conduction edge in BaS and the higher valence edge in KErS₂"}, "standard_errors": {}, "definitions": {"valence_offset_eV": "The film's valence edge less the substrate's.", "conduction_offset_eV": "The film's conduction edge less the substrate's.", "work_of_separation_J_per_m2": "The energy to part the interface into two relaxed slabs, with the film still strained.", "shortest_distance_across_A": "The shortest distance between an atom of the substrate and one of the film.", "interface_dipole_eV": "How far joining raises the film's levels against the substrate's, from where a common vacuum level puts them."}, "search": ["the learned potential PET-MAD, with D3's dispersion, relaxed 32 placings, and has a work of separation of 0.24 J/m² for this one", "BaS ends, before relaxing and in one cell of its face, in BaS, BaS at 3.2 Å", "KErS₂(0001) is made neutral by a partly filled outer plane, and ends, before relaxing and in 2 cells of its face, in K, S₂ at 2.2 Å", "the potential has no spin, and was given Y in place of Er"], "other_endings": [], "bonding": "shortest distance across 3.09 Å (K–S, the film's atom first); contacts within 1.17 times their covalent radii and 0.7 Å of both atoms' shortest: K–S 3.1 per nm² at 3.09–3.46 Å, K–Ba 3.7 per nm² at 3.47–3.85 Å", "structure": {"cell_A": [[4.517, 9.034, 0.0], [-13.551, 9.034, 0.0], [0.0, 0.0, 53.76]], "symbols": "Ba S Ba S Ba S Ba S Ba S Ba S Ba S Ba S Ba S Ba S Ba S Ba S Ba S Ba S Ba S Ba S Ba S Ba S Ba S Ba S Ba S Ba S Ba S Ba S Ba S Ba S Ba S Ba S Ba S Ba S Ba S Ba S Ba S Ba S Ba S Ba S Ba S Ba S Ba S Ba S Ba S Ba S Ba S Ba S Ba S Ba S Ba S Ba S K S S Er Er S S K K S S Er Er S S K K S S Er Er S S K K S S Er Er S S K K S S Er Er S S K K S S Er Er S S K K S S Er Er S S K K S S Er Er S S K K S S Er Er S S K K S S Er Er S S K K S S Er Er S S K K S S Er Er S S K K S S Er Er S S K K S S Er Er S S K K S S Er Er S S K K S S Er Er S S K K S S Er Er S S K K S S Er Er S S K", "substrate_atoms": 96, "positions_from_the_learned_potential_A": [[-6.77, 11.29, 6.77], [-9.03, 9.04, 6.78], [-9.03, 9.04, 9.91], [-6.77, 11.3, 9.9], [-6.78, 11.29, 13.12], [-9.03, 9.03, 13.12], [-9.03, 9.03, 16.31], [-6.78, 11.29, 16.31], [-6.79, 11.29, 19.51], [-9.02, 9.01, 19.54], [-8.97, 8.91, 22.61], [-6.8, 11.3, 22.65], [-6.77, 15.81, 6.77], [-9.03, 13.55, 6.78], [-9.03, 13.56, 9.91], [-6.77, 15.82, 9.9], [-6.78, 15.81, 13.12], [-9.03, 13.55, 13.12], [-9.03, 13.55, 16.31], [-6.78, 15.81, 16.31], [-6.79, 15.8, 19.47], [-9.05, 13.57, 19.62], [-9.08, 13.62, 22.82], [-6.81, 15.86, 22.63], [-2.26, 6.78, 6.77], [-4.51, 4.52, 6.78], [-4.51, 4.52, 9.91], [-2.26, 6.78, 9.9], [-2.26, 6.78, 13.12], [-4.52, 4.52, 13.12], [-4.52, 4.52, 16.31], [-2.26, 6.78, 16.31], [-2.24, 6.76, 19.56], [-4.51, 4.5, 19.49], [-4.5, 4.4, 22.5], [-2.26, 6.72, 22.84], [-2.26, 11.29, 6.77], [-4.51, 9.04, 6.78], [-4.51, 9.04, 9.91], [-2.26, 11.3, 9.9], [-2.26, 11.29, 13.12], [-4.52, 9.03, 13.12], [-4.52, 9.03, 16.31], [-2.26, 11.29, 16.31], [-2.29, 11.27, 19.5], [-4.51, 9.02, 19.61], [-4.53, 9.02, 22.78], [-2.33, 11.35, 22.71], [-6.77, 6.78, 6.77], [-4.51, 13.55, 6.78], [-4.51, 13.56, 9.91], [-6.77, 6.78, 9.9], [-6.78, 6.78, 13.12], [-4.52, 13.55, 13.12], [-4.52, 13.55, 16.31], [-6.78, 6.78, 16.31], [-6.75, 6.77, 19.5], [-4.53, 13.55, 19.5], [-4.6, 13.61, 22.53], [-6.71, 6.67, 22.71], [-11.29, 11.29, 6.77], [-13.55, 9.04, 6.78], [-13.55, 9.04, 9.91], [-11.29, 11.3, 9.9], [-11.29, 11.29, 13.12], [0.0, 0.0, 13.12], [0.0, 0.0, 16.31], [-11.29, 11.29, 16.31], [-11.26, 11.31, 19.51], [4.51, 9.03, 19.47], [-13.52, 9.06, 22.45], [-11.23, 11.23, 22.69], [2.26, 6.78, 6.77], [0.0, 4.52, 6.78], [0.0, 4.52, 9.91], [2.26, 6.78, 9.9], [2.26, 6.78, 13.12], [-0.0, 4.52, 13.12], [-0.0, 4.52, 16.31], [2.26, 6.78, 16.31], [2.24, 6.76, 19.54], [0.01, 4.51, 19.62], [0.03, 4.42, 22.8], [2.2, 6.85, 22.81], [-2.26, 2.26, 6.77], [0.0, 9.04, 6.78], [0.0, 9.04, 9.91], [-2.26, 2.26, 9.9], [-2.26, 2.26, 13.12], [-0.0, 9.03, 13.12], [-0.0, 9.03, 16.31], [-2.26, 2.26, 16.31], [-2.24, 2.25, 19.47], [-0.02, 9.04, 19.56], [-0.02, 9.12, 22.64], [-2.23, 2.2, 22.63], [3.83, 8.46, 46.99], [-1.75, 1.42, 45.1], [-11.93, 8.18, 45.13], [-8.82, 15.45, 43.62], [0.58, 1.18, 43.6], [3.69, 8.43, 42.1], [-0.47, 3.18, 42.09], [-12.05, 8.19, 39.95], [-1.89, 1.42, 39.95], [0.52, 1.17, 37.78], [-8.89, 15.47, 37.78], [-0.51, 3.17, 36.3], [3.63, 8.44, 36.3], [-12.08, 8.19, 34.83], [-1.92, 1.42, 34.83], [-8.92, 15.47, 32.65], [0.49, 1.17, 32.65], [3.54, 8.45, 30.49], [-0.57, 3.16, 30.52], [-2.03, 1.45, 28.97], [-12.17, 8.17, 28.97], [-9.08, 15.45, 27.47], [0.29, 1.17, 27.48], [3.22, 8.37, 25.64], [-10.48, 9.96, 46.99], [-11.53, 11.96, 45.1], [-8.16, 9.69, 45.13], [-9.58, 7.92, 43.62], [-9.21, 11.72, 43.6], [-10.61, 9.94, 42.1], [-10.25, 13.72, 42.09], [-8.29, 9.7, 39.95], [-11.68, 11.96, 39.95], [-9.26, 11.71, 37.78], [-9.64, 7.94, 37.78], [-10.3, 13.71, 36.3], [-10.67, 9.95, 36.3], [-8.32, 9.7, 34.83], [-11.71, 11.96, 34.83], [-9.67, 7.94, 32.65], [-9.29, 11.71, 32.65], [-10.76, 9.96, 30.49], [-10.37, 13.7, 30.5], [-11.8, 11.97, 28.96], [-8.4, 9.68, 28.98], [-9.82, 7.96, 27.48], [-9.44, 11.73, 27.47], [-11.01, 10.01, 25.62], [0.06, 6.95, 46.99], [-0.99, 8.95, 45.1], [2.38, 6.68, 45.13], [0.96, 4.91, 43.62], [1.33, 8.71, 43.6], [-0.07, 6.93, 42.1], [0.29, 10.71, 42.09], [2.25, 6.69, 39.95], [-1.14, 8.95, 39.95], [1.28, 8.69, 37.78], [0.9, 4.93, 37.78], [0.24, 10.7, 36.3], [-0.13, 6.94, 36.3], [2.22, 6.69, 34.83], [-1.17, 8.95, 34.83], [0.87, 4.93, 32.65], [1.25, 8.7, 32.65], [-0.19, 6.92, 30.55], [0.2, 10.71, 30.58], [-1.24, 8.96, 29.1], [2.14, 6.66, 28.98], [0.69, 4.92, 27.46], [1.03, 8.72, 27.52], [-0.5, 6.97, 25.66], [-2.95, 12.97, 46.99], [-8.52, 5.94, 45.1], [-5.15, 3.67, 45.13], [-2.05, 10.93, 43.62], [-6.2, 5.7, 43.6], [-3.08, 12.95, 42.1], [-7.24, 7.7, 42.09], [-5.28, 3.68, 39.95], [-8.66, 5.93, 39.95], [-6.25, 5.68, 37.78], [-2.11, 10.95, 37.78], [-7.28, 7.69, 36.3], [-3.14, 12.96, 36.3], [-5.31, 3.68, 34.83], [-8.69, 5.94, 34.83], [-2.14, 10.95, 32.65], [-6.28, 5.68, 32.65], [-3.24, 12.99, 30.54], [-7.38, 7.7, 30.55], [-8.77, 5.96, 28.97], [-5.37, 3.67, 29.05], [-2.28, 10.92, 27.62], [-6.41, 5.7, 27.57], [-3.12, 12.81, 25.64], [-3.7, 5.45, 46.99], [-4.76, 7.44, 45.1], [-1.39, 5.17, 45.13], [-2.8, 3.4, 43.62], [-2.43, 7.2, 43.6], [-3.84, 5.42, 42.1], [-3.48, 9.21, 42.09], [-1.51, 5.18, 39.95], [-4.9, 7.44, 39.95], [-2.49, 7.19, 37.78], [-2.86, 3.42, 37.78], [-3.52, 9.2, 36.3], [-3.9, 5.43, 36.3], [-1.54, 5.18, 34.83], [-4.93, 7.44, 34.83], [-2.89, 3.43, 32.65], [-2.52, 7.19, 32.65], [-3.96, 5.43, 30.58], [-3.61, 9.21, 30.6], [-5.02, 7.46, 29.08], [-1.62, 5.16, 29.02], [-3.09, 3.48, 27.49], [-2.67, 7.24, 27.64], [-4.14, 5.75, 25.67], [-6.71, 11.47, 46.99], [-7.77, 13.47, 45.1], [-4.4, 11.2, 45.13], [-5.81, 9.43, 43.62], [-5.44, 13.22, 43.6], [-6.85, 11.44, 42.1], [-6.49, 15.23, 42.09], [-4.52, 11.2, 39.95], [-7.91, 13.46, 39.95], [-5.5, 13.21, 37.78], [-5.88, 9.45, 37.78], [-6.53, 15.22, 36.3], [-6.91, 11.46, 36.3], [-4.55, 11.21, 34.83], [-7.94, 13.46, 34.83], [-5.9, 9.45, 32.65], [-5.53, 13.21, 32.65], [-7.0, 11.47, 30.5], [-6.61, 15.22, 30.51], [-8.01, 13.48, 28.96], [-4.62, 11.2, 29.02], [-6.01, 9.4, 27.52], [-5.61, 13.22, 27.46], [-7.08, 11.39, 25.69]], "relaxed_positions_A": [[-6.77, 11.29, 6.77], [-9.03, 9.04, 6.78], [-9.03, 9.04, 9.91], [-6.77, 11.3, 9.9], [-6.78, 11.29, 13.12], [-9.03, 9.03, 13.12], [-9.03, 9.03, 16.31], [-6.78, 11.29, 16.31], [-6.79, 11.29, 19.53], [-9.02, 9.01, 19.54], [-8.97, 8.93, 22.67], [-6.79, 11.3, 22.64], [-6.77, 15.81, 6.77], [-9.03, 13.55, 6.78], [-9.03, 13.56, 9.91], [-6.77, 15.82, 9.9], [-6.78, 15.81, 13.12], [-9.03, 13.55, 13.12], [-9.03, 13.55, 16.31], [-6.78, 15.81, 16.31], [-6.79, 15.8, 19.48], [-9.05, 13.57, 19.6], [-9.07, 13.63, 22.9], [-6.81, 15.86, 22.58], [-2.26, 6.78, 6.77], [-4.51, 4.52, 6.78], [-4.51, 4.52, 9.91], [-2.26, 6.78, 9.9], [-2.26, 6.78, 13.12], [-4.52, 4.52, 13.12], [-4.52, 4.52, 16.31], [-2.26, 6.78, 16.31], [-2.24, 6.77, 19.58], [-4.51, 4.5, 19.48], [-4.5, 4.42, 22.51], [-2.25, 6.73, 22.81], [-2.26, 11.29, 6.77], [-4.51, 9.04, 6.78], [-4.51, 9.04, 9.91], [-2.26, 11.3, 9.9], [-2.26, 11.29, 13.12], [-4.52, 9.03, 13.12], [-4.52, 9.03, 16.31], [-2.26, 11.29, 16.31], [-2.3, 11.27, 19.51], [-4.51, 9.02, 19.6], [-4.52, 9.02, 22.87], [-2.33, 11.36, 22.66], [-6.77, 6.78, 6.77], [-4.51, 13.55, 6.78], [-4.51, 13.56, 9.91], [-6.77, 6.78, 9.9], [-6.78, 6.78, 13.12], [-4.52, 13.55, 13.12], [-4.52, 13.55, 16.31], [-6.78, 6.78, 16.31], [-6.75, 6.78, 19.51], [-4.53, 13.56, 19.49], [-4.6, 13.62, 22.57], [-6.71, 6.68, 22.64], [-11.29, 11.29, 6.77], [-13.55, 9.04, 6.78], [-13.55, 9.04, 9.91], [-11.29, 11.3, 9.9], [-11.29, 11.29, 13.12], [0.0, 0.0, 13.12], [0.0, 0.0, 16.31], [-11.29, 11.29, 16.31], [-11.26, 11.31, 19.53], [4.52, 9.03, 19.46], [-13.52, 9.06, 22.49], [-11.23, 11.24, 22.67], [2.26, 6.78, 6.77], [0.0, 4.52, 6.78], [0.0, 4.52, 9.91], [2.26, 6.78, 9.9], [2.26, 6.78, 13.12], [0.0, 4.52, 13.12], [0.0, 4.52, 16.31], [2.26, 6.78, 16.31], [2.23, 6.76, 19.57], [0.01, 4.51, 19.6], [0.02, 4.41, 22.87], [2.2, 6.85, 22.76], [-2.26, 2.26, 6.77], [0.0, 9.04, 6.78], [0.0, 9.04, 9.91], [-2.26, 2.26, 9.9], [-2.26, 2.26, 13.12], [0.0, 9.03, 13.12], [0.0, 9.03, 16.31], [-2.26, 2.26, 16.31], [-2.24, 2.26, 19.47], [-0.02, 9.04, 19.56], [-0.02, 9.14, 22.71], [-2.23, 2.22, 22.57], [3.83, 8.46, 46.96], [-1.74, 1.42, 45.07], [-11.93, 8.19, 45.1], [-8.82, 15.45, 43.59], [0.58, 1.18, 43.57], [3.69, 8.43, 42.07], [-0.46, 3.19, 42.06], [-12.05, 8.19, 39.92], [-1.89, 1.42, 39.92], [0.53, 1.17, 37.74], [-8.89, 15.47, 37.74], [-0.51, 3.18, 36.27], [3.63, 8.45, 36.27], [-12.08, 8.2, 34.8], [-1.92, 1.42, 34.8], [-8.91, 15.47, 32.62], [0.5, 1.17, 32.62], [3.55, 8.45, 30.41], [-0.57, 3.16, 30.44], [-2.03, 1.45, 28.95], [-12.17, 8.18, 28.93], [-9.07, 15.44, 27.46], [0.28, 1.17, 27.46], [3.23, 8.34, 25.67], [-10.47, 9.96, 46.96], [-11.53, 11.96, 45.07], [-8.16, 9.69, 45.1], [-9.58, 7.92, 43.59], [-9.2, 11.72, 43.57], [-10.61, 9.94, 42.07], [-10.25, 13.72, 42.06], [-8.29, 9.7, 39.92], [-11.67, 11.96, 39.92], [-9.26, 11.71, 37.74], [-9.64, 7.94, 37.74], [-10.29, 13.72, 36.27], [-10.67, 9.95, 36.27], [-8.32, 9.7, 34.8], [-11.7, 11.96, 34.8], [-9.67, 7.94, 32.62], [-9.29, 11.71, 32.62], [-10.76, 9.96, 30.41], [-10.37, 13.7, 30.42], [-11.81, 11.97, 28.94], [-8.4, 9.68, 28.95], [-9.81, 7.95, 27.45], [-9.45, 11.73, 27.46], [-11.0, 10.03, 25.65], [0.07, 6.95, 46.96], [-0.99, 8.95, 45.07], [2.38, 6.68, 45.1], [0.96, 4.91, 43.59], [1.33, 8.71, 43.57], [-0.07, 6.93, 42.07], [0.29, 10.71, 42.06], [2.25, 6.69, 39.92], [-1.13, 8.95, 39.92], [1.28, 8.7, 37.74], [0.9, 4.93, 37.74], [0.25, 10.7, 36.27], [-0.13, 6.94, 36.27], [2.22, 6.69, 34.8], [-1.16, 8.95, 34.8], [0.87, 4.93, 32.62], [1.25, 8.7, 32.62], [-0.19, 6.92, 30.47], [0.2, 10.71, 30.49], [-1.25, 8.97, 29.07], [2.14, 6.66, 28.96], [0.7, 4.92, 27.45], [1.03, 8.72, 27.52], [-0.49, 6.97, 25.7], [-2.95, 12.98, 46.96], [-8.52, 5.94, 45.07], [-5.15, 3.67, 45.1], [-2.05, 10.93, 43.59], [-6.19, 5.7, 43.57], [-3.08, 12.95, 42.07], [-7.24, 7.7, 42.06], [-5.28, 3.68, 39.92], [-8.66, 5.94, 39.92], [-6.25, 5.68, 37.74], [-2.11, 10.95, 37.74], [-7.28, 7.69, 36.27], [-3.14, 12.96, 36.27], [-5.31, 3.68, 34.8], [-8.69, 5.94, 34.8], [-2.14, 10.95, 32.62], [-6.28, 5.69, 32.62], [-3.23, 12.98, 30.46], [-7.38, 7.71, 30.47], [-8.78, 5.96, 28.95], [-5.37, 3.67, 29.0], [-2.27, 10.91, 27.58], [-6.42, 5.7, 27.55], [-3.13, 12.84, 25.68], [-3.7, 5.45, 46.96], [-4.76, 7.45, 45.07], [-1.39, 5.17, 45.1], [-2.8, 3.4, 43.59], [-2.43, 7.2, 43.57], [-3.84, 5.42, 42.07], [-3.48, 9.21, 42.06], [-1.51, 5.18, 39.92], [-4.9, 7.44, 39.92], [-2.49, 7.19, 37.74], [-2.86, 3.43, 37.74], [-3.52, 9.2, 36.27], [-3.89, 5.43, 36.27], [-1.54, 5.18, 34.8], [-4.93, 7.44, 34.8], [-2.89, 3.43, 32.62], [-2.52, 7.19, 32.62], [-3.97, 5.43, 30.49], [-3.6, 9.21, 30.52], [-5.03, 7.46, 29.05], [-1.63, 5.16, 28.99], [-3.08, 3.47, 27.48], [-2.68, 7.25, 27.62], [-4.13, 5.71, 25.72], [-6.71, 11.47, 46.96], [-7.77, 13.47, 45.07], [-4.4, 11.2, 45.1], [-5.81, 9.43, 43.59], [-5.44, 13.22, 43.57], [-6.85, 11.44, 42.07], [-6.49, 15.23, 42.06], [-4.52, 11.21, 39.92], [-7.91, 13.46, 39.92], [-5.5, 13.21, 37.74], [-5.87, 9.45, 37.74], [-6.53, 15.22, 36.27], [-6.91, 11.46, 36.27], [-4.55, 11.21, 34.8], [-7.94, 13.47, 34.8], [-5.9, 9.45, 32.62], [-5.53, 13.21, 32.62], [-6.99, 11.47, 30.42], [-6.61, 15.22, 30.42], [-8.02, 13.48, 28.94], [-4.61, 11.19, 28.99], [-6.01, 9.4, 27.5], [-5.61, 13.22, 27.45], [-7.09, 11.4, 25.72]], "largest_force_eV_per_A": 0.017}, "notes_on_the_results": {"warnings": ["KErS₂'s bare levels, and so the dipole, are those of its partly filled plane, and may be far from a real surface's. So may the line-up, where the crystals hardly bond."]}, "run_times": ["structure search with the learned potential PET-MAD and D3 (240 atoms): 162 s on 16 vCPUs (AMD EPYC).", "r²SCAN+rVV10 potentials and edges of a bulk crystal in our DFT code, 2 runs (2 to 4 atoms): 4 to 5 s each on 16 vCPUs (AMD EPYC).", "HSE06 band edges of a bulk crystal in our DFT code (2 atoms): 8 s on 16 vCPUs (AMD EPYC).", "HSE06 band edges of a bulk crystal in our DFT code (4 atoms): 20 s on 16 vCPUs (AMD EPYC).", "r²SCAN+rVV10 relaxation of a slab in our DFT code, 3 runs (96 to 240 atoms): 100 to 1,195 s each on 16 vCPUs (Intel Xeon).", "r²SCAN+rVV10 single point of a slab in our DFT code, 3 runs (96 to 240 atoms): 89 to 956 s each on 16 vCPUs (Intel Xeon)."]}